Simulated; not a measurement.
{"film": "amorphous In–Ga–Zn oxide (In:Ga:Zn = 1:2:1)", "defect": "an oxygen vacancy", "series": "Oxygen vacancies in amorphous In–Ga–Zn oxide (In:Ga:Zn = 1:2:1), from site to site", "method": "Plane-wave PAW DFT in our DFT code, at the one k-point (¼, ¼, ¼) and at the film's own fixed lattice. r²SCAN found the structures, with the middle of a smooth cutoff at 330 eV in the searches and then at 540 eV. HSE06, DD-PBE0 and HISS are single points at those structures, at 510 eV. DD-PBE0 has 1/ε∞ = 0.287 of exact exchange, by the film's calculated ε∞, and HISS is a double range-separated hybrid. An even number of electrons was relaxed without spin, and then tested for a lower magnetic state in r²SCAN, but in the hybrids only at saddles with a narrow gap. \"HSE06, relaxed\" is no single point, but has each structure converged again in HSE06. At each charge DFT relaxed starting structures about the site, and for a full shell that stayed there a learned potential proposed more. The lowest form at the site was taken, which needn't be the lowest in the cell. Where hops were searched, it then settled, step by step, into any lower minimum that it reaches with its electrons kept, either over less than 0.2 eV or, if that minimum is no hop away, by a way no higher than its lowest hop. Values are for the settled form unless they say otherwise. A vacancy lies at that O site of the perfect film which is left over when all O are matched to those by the least movement, so it can move while trapped electrons stay on some of the same metals. An ionised one often settles at another site, and its main level then includes that move. Annealing, which wasn't done, would let an ionised one find lower sites and the glass close up further about it, and so raise its levels. A hop moves an O or H by over 1.5 Å to another site, or changes what an H is bonded to. It keeps any trapped electrons at every minimum and saddle on its way, and in r²SCAN has a barrier back of at least 0.15 eV. Its barrier is r²SCAN's highest saddle over the start, with no zero-point energy or correction for images. Where it has several, those within 0.1 eV of that one were tested too, and some lower ones, as where its prefactor is large. Its rate adds the waiting time over any of them that lengthens the wait by a quarter or more in some method. An untested one may still be the slowest. A rate is along that one way, and counts no time in any minimum but the start. A hop's end may fall further. A single hop may be undone, so these aren't the activation energies of diffusion. Climbing-image nudged elastic bands (NEBs) ran towards the likeliest neighbouring minima. A saddle was sought at each hump, and any that converged was relaxed down both sides, until saddles, or NEBs with no hump, joined the two ends, or a few rounds had run. The lowest hops found are given, with each sort of end in turn. Rates are from harmonic transition-state theory with quantum modes and no thermal expansion, times Skodje and Truhlar's tunnelling factor for a parabolic barrier. A prefactor is one saddle's rate divided by exp(−barrier/kT), so it includes the zero-point energy, which the barrier leaves out. Every method's rate has r²SCAN's prefactor, in which any other mode within 15 cm⁻¹ of zero counts as 15. The modes are the whole cell's, at the lower cutoff. Structures and charges are r²SCAN's. In, Ga and Zn count as bonded to O within 2.65, 2.35 and 2.5 Å, and to H within 2.45, 2.2 and 2.25. A bond to O is broken or made if it passes that by 0.15 Å on both sides. Coordinates are in Å from the O, the vacant site, the H or the middle of two H.", "film's_making": "The film is modelled by 8 cubic, periodic and stoichiometric cells of 171 atoms, with no surface and no hydrogen of their own. A learned potential cooled each from a melt, at 10 K/ps from 1,900 to 700 K, at no pressure. r²SCAN relaxed the cells to zero pressure, though a cube keeps a shear stress of about 1 GPa, and aged them: it put a vacancy (neutral, and +2) or a proton at each O, or a hydride beside each metal atom, relaxed, undid that and relaxed again, and kept any form that was over 0.04 eV lower with no O–O or metal–metal bond. A wider search can still find lower ones. A sputtered or ALD film isn't made so, and its structure may differ.", "known_errors": "At 34 sites r²SCAN's search was repeated with twice the effort and another seed. Of their 50 lowest barriers, 37 stayed within 0.05 eV. The rest moved by a median of 24%, and three several-fold, mostly as the defect began in another form. At the full cutoff and with opposite finite differences, 12 hops' r²SCAN prefactors moved by 0.08 of a decade (root mean square; 20%), but the harmonic approximation itself wasn't tested. Converged again in cells eight times as large, in r²SCAN at the lower cutoff, 61 barriers moved by 0.10 eV (root mean square; 12% of their mean), and most where the defect rearranges the film widely. Nine more had saddles whose filled level lay over r²SCAN's conduction edge or within 0.3 eV of it, and at least four of those ionised. Even with their electrons kept at the defect, the nine fell by 25% on average (17% in HSE06 at those structures), and two by over 75%. At the same structures, 31 r²SCAN barriers differed in VASP by 0.05 eV (root mean square; 6%). Against the RPA at the same structures, 36 barriers of defects with H were on average 12% lower in r²SCAN, and 7 to 8% in HSE06 and DD-PBE0, while HISS's scattered by 12%. For 24 of bare vacancies, the root mean square difference was 5% in HSE06 and DD-PBE0, 10% in r²SCAN and 14% in HISS. ", "lab_check": "We found no measured barrier or rate that is known to be this defect's, so these values are unchecked. Models of films' anneals and transistors' drift that were built on like calculations have missed their tests against measurements.", "cell": {"atoms": "In18 Ga36 Zn18 O99", "side_Å": 12.86, "film's_density_g/cm³": 5.66}, "site": "cell 1, site 132 (InGa2Zn), an O that was chosen at random, apart from its cell's others", "charges": [{"charge": "+2", "start": {"vacant_O_site_in_the_perfect_film,_which_isn't_the_chosen_one": {"its_metals_(and_how_many_O_each_has)": "Ga at 1.87 Å (5 O), Ga at 1.88 Å (5 O), Zn at 2.01 Å (5 O)", "Bader_charge_e": -1.31, "electron's_potential_energy_over_the_mean_at_O_eV": 0.9}}, "search": "18 relaxations at neighbouring places, 63 NEBs and 58 saddles, after pooling with another search in this cell", "hops": [{"hop": "the vacancy moves", "saddles_on_the_way": 3, "at_the_highest": "a rearrangement on the way", "film's_change": {"furthest_move": "O by 1.75 Å", "move_over_0.5_Å": "5 O and 3 Ga", "bonds_broken": "2 Ga–O and 3 Zn–O", "bonds_made": "3 Ga–O"}, "saddle": {"its_unstable_mode_moves_most": "O", "moving_O's_metals": "Ga at 1.83 Å (5 O), Zn at 1.87 Å (5 O), Zn at 1.98 Å (5 O)", "atoms_within_3.5_Å_of_the_moving_O_xyz": "O 0.00 0.00 0.00; Ga -0.27 0.98 1.52; Zn 1.51 0.30 -1.07; Zn -0.92 -1.43 -1.02; Zn 0.87 -1.86 1.50; O 0.42 -0.95 -2.38; O -1.62 -0.46 2.11; O 1.11 -0.21 2.53; O -0.61 -2.72 0.52; O 0.63 2.61 -1.17; O 0.97 2.38 1.74; O -1.97 1.94 1.43; O 2.96 1.01 0.27; Ga -0.89 2.30 -2.18; O -2.67 -1.23 -1.84", "imaginary_wavenumber_cm⁻¹": 91}, "end": {"metals_about_the_emptied_site": "GaZn3"}, "end_over_the_start_eV": {"r²SCAN": 0.92, "HSE06": 1.06, "DD-PBE0": 1.14, "HISS": 1.33, "HSE06, relaxed": 1.05}, "barrier_eV": {"r²SCAN": 1.12, "HSE06": 1.19, "DD-PBE0": 1.24, "HISS": 1.36, "HSE06, relaxed": 1.19}, "barrier's_range_across_methods": {"eV": 0.24, "percent_of_their_mean": 20}, "zero-point_change_eV": -0.04, "other_saddles_that_slow_it": [{"over_r²SCAN's_highest_eV": {"r²SCAN": -0.01, "HSE06": 0.02, "DD-PBE0": 0.04, "HISS": 0.09}, "imaginary_wavenumber_cm⁻¹": 63, "zero-point_change_eV": -0.07, "prefactor_THz": {"100 °C": 26.0, "250 °C": 20.0, "400 °C": 17.0}}], "rates": {"100 °C": {"prefactor_THz": 7.8, "log10_of_the_rate_per_second": {"r²SCAN": -2.3, "HSE06": -3.4, "DD-PBE0": -4.1, "HISS": -6.2, "HSE06, relaxed": -3.4}, "range_in_decades": 3.9}, "250 °C": {"prefactor_THz": 6.6, "log10_of_the_rate_per_second": {"r²SCAN": 1.9, "HSE06": 1.1, "DD-PBE0": 0.6, "HISS": -0.8, "HSE06, relaxed": 1.1}, "range_in_decades": 2.7}, "400 °C": {"prefactor_THz": 6.1, "log10_of_the_rate_per_second": {"r²SCAN": 4.3, "HSE06": 3.7, "DD-PBE0": 3.3, "HISS": 2.2, "HSE06, relaxed": 3.7}, "range_in_decades": 2.1}}, "notes": ["Its rates count the other saddle given too, while the barrier and the prefactor beside them are those of r²SCAN's highest alone. A height over it is from single points at both saddles, as the search left them, with spin tested only at a narrow gap. Relaxed HSE06 takes HSE06's."]}, {"hop": "the vacancy moves", "saddles_on_the_way": 2, "at_the_highest": "a rearrangement on the way", "film's_change": {"furthest_move": "O by 1.84 Å", "move_over_0.5_Å": "5 O, 2 Ga and 2 Zn", "bonds_broken": "1 In–O, 3 Ga–O and 2 Zn–O", "bonds_made": "2 In–O, 3 Ga–O and 4 Zn–O"}, "saddle": {"its_unstable_mode_moves_most": "O", "moving_O's_metals": "Ga at 1.78 Å (4 O), Zn at 1.88 Å (4 O)", "atoms_within_3.5_Å_of_the_moving_O_xyz": "O 0.00 0.00 0.00; Ga -0.40 -1.35 1.09; Zn 1.58 0.77 -0.67; Ga -1.51 2.01 -0.56; O 0.27 2.59 -0.50; O -0.55 -0.45 2.75; O -2.03 -2.01 0.40; O 1.56 -0.20 -2.47; O -1.76 1.09 -2.16; Zn -0.33 -0.09 -3.05; O -0.64 -1.89 -2.38; O 0.39 -2.81 1.94; In 1.35 -2.35 -2.12; Ga -0.18 1.29 3.23", "imaginary_wavenumber_cm⁻¹": 81}, "end": {"metals_about_the_emptied_site": "InGa2Zn"}, "end_over_the_start_eV": {"r²SCAN": 1.54, "HSE06": 1.6, "DD-PBE0": 1.63, "HISS": 1.77, "HSE06, relaxed": 1.59}, "barrier_eV": {"r²SCAN": 1.73, "HSE06": 1.82, "DD-PBE0": 1.85, "HISS": 1.99, "HSE06, relaxed": 1.82}, "barrier's_range_across_methods": {"eV": 0.26, "percent_of_their_mean": 14}, "zero-point_change_eV": -0.04, "rates": {"100 °C": {"prefactor_THz": 16.0, "log10_of_the_rate_per_second": {"r²SCAN": -10.2, "HSE06": -11.3, "DD-PBE0": -11.8, "HISS": -13.7, "HSE06, relaxed": -11.3}, "range_in_decades": 3.5}, "250 °C": {"prefactor_THz": 14.0, "log10_of_the_rate_per_second": {"r²SCAN": -3.6, "HSE06": -4.4, "DD-PBE0": -4.7, "HISS": -6.0, "HSE06, relaxed": -4.4}, "range_in_decades": 2.5}, "400 °C": {"prefactor_THz": 13.0, "log10_of_the_rate_per_second": {"r²SCAN": 0.1, "HSE06": -0.5, "DD-PBE0": -0.7, "HISS": -1.8, "HSE06, relaxed": -0.5}, "range_in_decades": 1.9}}}, {"hop": "the vacancy moves", "saddles_on_the_way": 1, "film's_change": {"furthest_move": "O by 2.37 Å", "move_over_0.5_Å": "5 O, 2 Ga and 3 Zn", "bonds_broken": "3 Ga–O and 5 Zn–O", "bonds_made": "1 In–O, 4 Ga–O and 1 Zn–O"}, "saddle": {"its_unstable_mode_moves_most": "Ga", "moving_O's_metals": "Ga at 2.00 Å (4 O), Ga at 2.02 Å (5 O), Zn at 2.03 Å (3 O)", "atoms_within_3.5_Å_of_the_moving_O_xyz": "O 0.00 0.00 0.00; Ga 1.13 -0.07 1.65; Ga -0.53 1.01 -1.66; Zn -1.94 -0.21 0.55; Ga 0.59 -2.31 -0.11; O 0.67 -1.83 1.63; O -2.31 0.70 -1.02; O 1.37 1.49 -1.87; O 2.38 1.15 1.14; Ga 1.96 2.27 -0.24; O 0.44 3.21 0.29; O -2.41 -1.55 1.66; O -0.93 -3.06 -0.83; O -0.74 0.06 -3.24; O 2.13 -2.32 -1.13", "imaginary_wavenumber_cm⁻¹": 142}, "end": {"metals_about_the_emptied_site": "Ga2Zn"}, "end_over_the_start_eV": {"r²SCAN": 2.27, "HSE06": 2.38, "DD-PBE0": 2.4, "HISS": 2.44, "HSE06, relaxed": 2.38}, "barrier_eV": {"r²SCAN": 2.66, "HSE06": 2.79, "DD-PBE0": 2.84, "HISS": 2.96, "HSE06, relaxed": 2.8}, "barrier's_range_across_methods": {"eV": 0.3, "percent_of_their_mean": 11}, "zero-point_change_eV": -0.01, "rates": {"100 °C": {"prefactor_THz": 16.0, "log10_of_the_rate_per_second": {"r²SCAN": -22.7, "HSE06": -24.5, "DD-PBE0": -25.1, "HISS": -26.8, "HSE06, relaxed": -24.6}, "range_in_decades": 4.1}, "250 °C": {"prefactor_THz": 16.0, "log10_of_the_rate_per_second": {"r²SCAN": -12.4, "HSE06": -13.7, "DD-PBE0": -14.2, "HISS": -15.3, "HSE06, relaxed": -13.8}, "range_in_decades": 2.9}, "400 °C": {"prefactor_THz": 16.0, "log10_of_the_rate_per_second": {"r²SCAN": -6.7, "HSE06": -7.7, "DD-PBE0": -8.1, "HISS": -9.0, "HSE06, relaxed": -7.8}, "range_in_decades": 2.3}}}, {"hop": "the vacancy moves", "saddles_on_the_way": 3, "film's_change": {"furthest_move": "O by 1.82 Å", "move_over_0.5_Å": "9 O, 1 Zn, 2 Ga and 2 In", "bonds_broken": "3 In–O, 3 Ga–O and 4 Zn–O", "bonds_made": "4 In–O, 3 Ga–O and 2 Zn–O"}, "saddle": {"its_unstable_mode_moves_most": "Ga", "moving_O's_metals": "Ga at 1.73 Å (3 O), In at 2.18 Å (5 O), In at 2.23 Å (5 O)", "atoms_within_3.5_Å_of_the_moving_O_xyz": "O 0.00 0.00 0.00; Ga 0.41 1.36 0.99; In -1.23 0.41 -1.75; In 1.44 -1.40 -0.96; O 0.48 -0.46 -2.52; O -1.83 -1.49 -1.15; O 2.18 1.75 1.02; Ga -1.21 -2.83 -0.12; O -1.09 -2.45 1.63; O 2.85 -1.38 0.70; O -0.20 2.24 2.40; Zn 0.44 -2.10 2.70; O 0.50 -3.35 -0.65", "imaginary_wavenumber_cm⁻¹": 66}, "end": {"metals_about_the_emptied_site": "InGaZn"}, "end_over_the_start_eV": {"r²SCAN": 2.15, "HSE06": 2.18, "DD-PBE0": 2.2, "HISS": 2.26, "HSE06, relaxed": 2.16}, "barrier_eV": {"r²SCAN": 2.76, "HSE06": 2.83, "DD-PBE0": 2.86, "HISS": 2.96, "HSE06, relaxed": 2.82}, "barrier's_range_across_methods": {"eV": 0.2, "percent_of_their_mean": 7}, "zero-point_change_eV": -0.03, "rates": {"100 °C": {"prefactor_THz": 110.0, "log10_of_the_rate_per_second": {"r²SCAN": -23.3, "HSE06": -24.1, "DD-PBE0": -24.6, "HISS": -26.0, "HSE06, relaxed": -24.0}, "range_in_decades": 2.7}, "250 °C": {"prefactor_THz": 110.0, "log10_of_the_rate_per_second": {"r²SCAN": -12.6, "HSE06": -13.2, "DD-PBE0": -13.5, "HISS": -14.5, "HSE06, relaxed": -13.1}, "range_in_decades": 1.9}, "400 °C": {"prefactor_THz": 110.0, "log10_of_the_rate_per_second": {"r²SCAN": -6.6, "HSE06": -7.1, "DD-PBE0": -7.4, "HISS": -8.1, "HSE06, relaxed": -7.0}, "range_in_decades": 1.5}}}]}, {"charge": "0", "start": {"vacant_O_site_in_the_perfect_film": {"its_metals_(and_how_many_O_each_has)": "Ga at 1.84 Å (4 O), Ga at 1.93 Å (5 O), In at 2.10 Å (5 O), Zn at 2.30 Å (5 O)", "Bader_charge_e": -1.32, "electron's_potential_energy_over_the_mean_at_O_eV": -0.26}, "trapped_electrons": {"of_the_highest_filled_level": "Ga with 3 O has 20% (and gains 0.63 e), In with 4 O has 16% (and gains 0.52 e)", "closest_of_those_metals": "Ga–In at 2.56 Å, against 3.24 in the perfect film"}}, "search": "13 relaxations at neighbouring places, 24 NEBs and 25 saddles", "ionising": "It can give electrons to the conduction band. In r²SCAN the lowest such way found has its top 0.33 eV over the start. That is only an upper bound, and has no rate, since the band lies well over its true edge at this k-point. That way is lower than any hop that was found at this charge, so in r²SCAN it would probably ionise first.", "hops": [{"hop": "the vacancy moves", "saddles_on_the_way": 1, "film's_change": {"furthest_move": "O by 2.59 Å", "move_over_0.5_Å": "3 O", "bonds_broken": "2 Ga–O and 2 Zn–O", "bonds_made": "1 In–O and 2 Ga–O"}, "saddle": {"its_unstable_mode_moves_most": "O", "moving_O's_metals": "Ga at 1.85 Å (4 O), Ga at 1.97 Å (4 O), In at 2.39 Å (5 O)", "atoms_within_3.5_Å_of_the_moving_O_xyz": "O 0.00 0.00 0.00; Ga -1.35 1.26 0.07; Ga 1.92 0.46 0.13; In 0.57 0.11 -2.32; Ga -0.78 -2.21 1.31; O 0.10 -1.91 -1.95; O 2.42 -1.28 -0.12; O 1.73 1.72 1.44; O -1.39 1.90 1.82; O -2.92 0.40 -0.49; O -1.10 2.83 -0.78; Zn 1.15 0.88 2.98; O 0.71 -3.26 0.79; O -1.35 0.38 -3.14", "imaginary_wavenumber_cm⁻¹": 258}, "end": {"trapped_electrons": {"of_the_highest_filled_level": "Ga with 3 O has 34% (and gains 0.88 e), Ga with 4 O has 4% (and gains 0.11 e)", "closest_of_those_metals": "Ga–Ga at 3.20 Å, against 3.32 in the perfect film"}, "metals_about_the_emptied_site": "Ga3Zn"}, "end_over_the_start_eV": {"r²SCAN": 0.69, "HSE06": 0.84, "DD-PBE0": 0.88, "HISS": 0.97, "HSE06, relaxed": 0.81}, "barrier_eV": {"r²SCAN": 1.71, "HSE06": 2.07, "DD-PBE0": 2.29, "HISS": 2.63, "HSE06, relaxed": 2.07}, "barrier's_range_across_methods": {"eV": 0.92, "percent_of_their_mean": 43}, "zero-point_change_eV": -0.07, "rates": {"100 °C": {"prefactor_THz": 210.0, "log10_of_the_rate_per_second": {"DD-PBE0": -16.6}}, "250 °C": {"prefactor_THz": 160.0, "log10_of_the_rate_per_second": {"DD-PBE0": -7.9}}, "400 °C": {"prefactor_THz": 150.0, "log10_of_the_rate_per_second": {"DD-PBE0": -3.0}}}, "notes": ["At the saddle, in r²SCAN, HSE06, HISS and relaxed HSE06, the highest filled level lies over the conduction edge or within 0.3 eV of it, so in a larger cell the band may take its electrons.", "At the saddle, in HISS, two electrons are unpaired, though the structure was found without spin.", "At the end, in r²SCAN, the highest filled level lies over the conduction edge or within 0.3 eV of it, so in a larger cell the band may take its electrons."]}]}], "note_on_the_runs": "A run of rough relaxations has up to four, with the time of all and the steps of the longest.", "run_times": ["rough r²SCAN relaxations of a search, in our DFT code, 11 runs (170 atoms): 58 to 551 s each on 8 vCPUs (AMD EPYC).", "rough r²SCAN bands, with their saddles and descents, in our DFT code, 87 runs (170 atoms): 95 to 1,387 s each on 8 vCPUs (AMD EPYC).", "a rough r²SCAN saddle and its descents, in our DFT code, 3 runs (170 atoms): 268 to 464 s each on 4 vCPUs (AMD EPYC, AMD EPYC 9755).", "r²SCAN saddle search and single point, in our DFT code, 6 runs (170 atoms): 287 to 487 s each on 8 vCPUs (AMD EPYC, AMD EPYC 9755).", "single points in HSE06, DD-PBE0, HISS, with the search for lower states, in our DFT code, 2 runs (170 atoms): 38 s each on one H100.", "HSE06 saddle search and single point, in our DFT code (170 atoms): 27 s on one H100.", "r²SCAN relaxation and single point, in our DFT code, 5 runs (170 atoms): 166 to 274 s each on 8 vCPUs (AMD EPYC).", "HSE06 relaxation and single point, in our DFT code (170 atoms): 22 s on one H100.", "the whole cell's rough r²SCAN force constants, by finite differences, in our DFT code, 6 runs (170 atoms): 170 to 193 s each on one H200.", "the whole cell's rough r²SCAN force constants, by finite differences, in our DFT code, 3 runs (170 atoms): 187 to 232 s each on one H100.", "single points in HSE06, DD-PBE0, HISS, with the search for lower states, in our DFT code, 8 runs (170 atoms): 41 to 230 s each on one H200.", "HSE06 saddle search and single point, in our DFT code, 4 runs (170 atoms): 28 to 36 s each on one H200.", "HSE06 relaxation and single point, in our DFT code, 4 runs (170 atoms): 22 to 29 s each on one H200.", "single points in r²SCAN, HSE06, DD-PBE0, HISS, with the search for lower states, in our DFT code, 3 runs (170 atoms): 40 to 55 s each on one H100."]}